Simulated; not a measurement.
{"property": "ideal shear strength", "host": "GaAs", "host_structure": "zinc-blende", "load": "shear on (1 1 1) along [1 -1 0]", "series": ["Ideal strengths of zinc-blende GaAs", "The ideal strength of zinc-blende crystals in shear on (1 1 1) along [1 -1 0]"], "definition": "The crystal's (1 1 1) planes, whose normal is z, are sheared evenly towards [1 -1 0], which is x, with its atoms and the other five stresses relaxed. The ideal strength is the first peak of the true stress against the engineering strain, along a path that keeps the cell's periodicity and the symmetry that the load leaves. It is an upper bound for a crystal with no defects, and real ones usually fail far below it.", "method": "r²SCAN, PBEsol and RPBE each relaxed the crystal and followed its own path, in VASP 6.6.1 (a patched build), in a cell of 2 atoms with 5,832 k-points and Gaussian smearing of 0.1 eV. All values are from plane waves to 600 eV and the PAW datasets Ga_h and As_d. Stresses were corrected for the basis's Pulay stress. An optimiser of ours relaxed whatever the load's symmetry leaves free, until what was left should change the stress by about 1% or 0.02 GPa, though a point, even the peak, can be some 6% high where the crystal is about to give way. The highest point was then nudged, within that symmetry, and relaxed again more tightly. A fall of under 2% or 0.03 GPa isn't counted as a peak. The peak is the highest calculated point, so its strain can be off by half a step, and its stress can be about 2% low. HSE06 is a single point at r²SCAN's peak, on 125 k-points. Its stress is the slope of its energy along that path, with r²SCAN's change to the finer mesh added, so it only estimates its own peak. The runs had no spin, and at the highest stress a start from parallel moments found no lower state. r²SCAN's path was tested near its highest stress, and further back if it was unstable there. The test took the phonons by finite displacements (Phonopy), at the 8 wavevectors of a supercell of 16 atoms with 108 k-points, and long waves in every direction from the elastic constants under that stress. It misses instabilities at other wavevectors, and any that has healed by that strain. Wavevectors are in the conventional cell's reciprocal vectors. Gaps are those on the k-mesh. There is no spin–orbit coupling, zero-point motion or temperature.", "known_errors": "On the cases calculated so far, the main method missed its check against published measurements, most of them taken from abstracts or at second hand: a crystal's lowest limit in shear differed from the stress at an indenter's first pop-in by 38% (1.9 GPa) at the median of 22 crystals, and was the higher in 12, and the order was right in 83% of the pairs whose measurements differ by over 30%. In a sample of cases, a finer k-mesh with less smearing moved most peaks by under 1%, but several metals' by up to 7%. Where a curve pauses, the mesh can also decide whether that pause counts as the first peak, and so change the value severalfold. Single points in a second code, our DFT code, on the same structures gave most peak stresses within 2%, and all over 1 GPa within 6%. Where PBEsol's peak was estimated in the same way as HSE06's, as a test, it missed that functional's own by 1% at the median, but by over 10% in a few cases.", "doubts": ["Some of these results are doubtful; see the notes after them."], "peak_stress_GPa": {"r2SCAN": 7.37, "PBEsol": 5.85, "RPBE": 6.06, "HSE06": 7.62}, "agreement": "The methods span 1.77 GPa, or 26% of their mean size.", "strain_at_the_peak_percent": {"r2SCAN": 31.5, "PBEsol": 28.0, "RPBE": 29.9}, "how_the_path_ends": {"r2SCAN, PBEsol and RPBE": "The stress passes through a smooth peak."}, "earlier_instability": "In r²SCAN no tested phonon or long wave is clearly unstable at a strain of 28.0%, where the stress is 99% of its highest.", "peak_stress_over_modulus_under_this_load_r2SCAN": 0.19, "unstrained_crystal": {"space_group": "F-43m (216)", "conventional_cell_to_which_the_indices_refer": {"r2SCAN": {"a_ang": 5.67}, "PBEsol": {"a_ang": 5.662}, "RPBE": {"a_ang": 5.805}}, "modulus_under_this_load_from_the_elastic_constants_r2SCAN_GPa": 39, "the_same_from_a_parabola_through_the_path's_first_three_points_r2SCAN_GPa": 39, "structure_r2SCAN": {"cell_ang": [[-2.005, -1.157, 3.274], [2.005, -1.157, 3.274], [0.0, 2.315, 3.274]], "atoms_ang": ["Ga 0.000 0.000 0.000", "As 0.000 0.000 2.455"]}}, "path_r2SCAN": {"columns": ["strain_percent", "stress_GPa", "energy_meV_per_atom", "volume_change_percent", "strain_along_z_percent", "the_Ga–As_bond_that_stretches_most_ang", "gap_eV"], "rows": ["0.0 | 0.0 | 0.0 | 0.0 | 0.0 | 2.455 | 0.91", "1.4 | 0.55 | 0.5 | 0.0 | 0.0 | 2.455 | 0.86", "3.5 | 1.36 | 3.5 | 0.0 | 0.0 | 2.457 | 0.79", "7.0 | 2.67 | 13.6 | -0.1 | 0.1 | 2.461 | 0.66", "10.5 | 3.87 | 30.1 | -0.1 | 0.2 | 2.467 | 0.54", "14.0 | 4.93 | 52.4 | -0.3 | 0.3 | 2.477 | 0.33", "17.5 | 5.83 | 79.9 | -0.4 | 0.4 | 2.488 | 0.1", "21.0 | 6.55 | 111.8 | -0.7 | 0.4 | 2.502 | 0.0", "24.5 | 7.05 | 147.2 | -1.1 | 0.4 | 2.516 | 0.0", "28.0 | 7.29 | 184.6 | -1.6 | 0.2 | 2.531 | 0.0", "31.5 | 7.37 | 223.2 | -2.3 | 0.0 | 2.546 | 0.0", "35.0 | 7.23 | 261.4 | -3.1 | -0.4 | 2.562 | 0.0", "38.5 | 6.91 | 298.0 | -4.0 | -0.7 | 2.58 | 0.0"]}, "tests_of_stability_r2SCAN": {"columns": ["strain_percent", "lowest_phonon", "stiffness_of_the_softest_long_wave_GPa"], "rows": ["28.0 | 1.27 THz at q = (0.5, -0.5, -0.5) | 3.7"]}, "path_PBEsol_strain_percent_and_stress_GPa": "0.0 0.0; 1.4 0.5; 3.5 1.23; 7.0 2.41; 10.5 3.47; 14.0 4.4; 17.5 5.14; 21.0 5.64; 24.5 5.84; 28.0 5.85; 31.5 5.68", "path_RPBE_strain_percent_and_stress_GPa": "0.0 0.0; 1.4 0.46; 3.5 1.14; 7.0 2.24; 10.5 3.24; 14.0 4.13; 17.5 4.86; 21.0 5.44; 24.5 5.83; 28.0 6.05; 29.9 6.06; 31.5 6.05; 33.2 5.98; 35.0 5.83", "at_the_highest_stress_r2SCAN": {"space_group": "P1 (1)", "stresses_xx_yy_zz_yz_xz_xy_GPa_tension_positive": [0.0, -0.02, -0.01, -0.01, 7.37, 0.0], "bonds_in_the_cell_with_their_lengths_unstrained_and_here_ang": ["1 Ga–As: 2.46 to 2.55", "1 Ga–As: 2.46 to 2.53", "1 Ga–As: 2.46 to 2.45", "1 Ga–As: 2.46 to 2.42"], "structure": {"cell_ang": [[-0.989, -1.55, 3.272], [2.866, -1.55, 3.272], [1.217, 1.979, 3.272]], "atoms_ang": ["Ga -0.048 0.000 0.039", "As 0.822 -0.280 2.415"]}}, "gaps_there_on_HSE06's_mesh_eV": {"HSE06": 0.0, "r2SCAN": 0.0}, "notes_on_the_results": {"doubts": ["HSE06's estimate is rough, since on its coarser k-mesh the same estimate of r²SCAN's own stress is 10% off."]}, "run_times": ["r²SCAN relaxation of the crystal, in VASP (2 atoms): 220 s on 16 vCPUs (AMD EPYC).", "r²SCAN relaxations along the path, in VASP, 12 runs (2 atoms): 1,371 to 2,785 s each on 16 vCPUs (AMD EPYC).", "r²SCAN single point at the peak, and a trial of moments, in VASP (2 atoms): 2,719 s on 16 vCPUs (AMD EPYC).", "HSE06 single point at the peak, in VASP (2 atoms): 426 s on 32 vCPUs (AMD EPYC).", "r²SCAN single point at the peak, in VASP (2 atoms): 31 s on 16 vCPUs (Intel Xeon).", "r²SCAN phonons and stiffness of the unstrained crystal, in VASP (32 atoms): 3,883 s on 32 vCPUs (AMD EPYC).", "r²SCAN phonons and stiffness of the strained crystal, in VASP (16 atoms): 8,698 s on 32 vCPUs (AMD EPYC).", "PBEsol relaxation of the crystal, in VASP (2 atoms): 32 s on 16 vCPUs (AMD EPYC).", "PBEsol relaxations along the path, in VASP, 4 runs (2 atoms): 1,300 to 1,582 s each on 16 vCPUs (AMD EPYC, Intel Xeon).", "RPBE relaxation of the crystal, in VASP (2 atoms): 42 s on 16 vCPUs (AMD EPYC).", "RPBE relaxations along the path, in VASP, 8 runs (2 atoms): 1,268 to 1,776 s each on 16 vCPUs (AMD EPYC)."]}